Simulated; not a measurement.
{"material": "Fm-3m BaO(100) on R-3 BiI₃(0001)", "family": "junctions of semiconductors and insulators", "design": {"substrate": "BiI3", "film": "BaO", "fit": 1}, "method": "One abrupt interface between two stoichiometric slabs in vacuum, at 0 K, with the film strained to the substrate. Indices are on the axes of each space group's standard setting. Each crystal was relaxed beforehand in r²SCAN+rVV10 in VASP. The learned potential PET-MAD ranked its faces and endings, and with D3 chose the arrangement, and but for magnetic metals and some other magnets set the film's thinning and inner displacements and each slab's far face, which DFT holds as they are. r²SCAN+rVV10 in our DFT code (PAW, 480 eV, dipole correction) relaxed up to 6 Å on each side of the interface, and the same atoms of each slab alone, for up to three pairs of endings. The values are those of the pair with the highest work of separation less the cost of its two cuts, which is the potential's less what the bare slabs gain in DFT. Band edges are those of the unstrained bulk crystals in HSE06, plus any spin–orbit shift, lined up by the atoms' potentials in each slab's middle, and followed to the interface along any field there. The spin–orbit shifts of BiI₃ are HSE06's own, on that build. They're how far the whole zone's edges move, against the mean potential, when the coupling is turned on. The spin–orbit shifts of BaO are from r²SCAN in VASP.", "check_against_measurements": {"summary": "The valence offsets were compared with published measurements on 103 pairs, whatever face was measured, and the conduction offsets on 40, many of them derived from measured gaps. They were 0.91 and 0.93 eV off (root mean square). Half of the valence offsets were within 0.38 eV, but 19 missed by over 1 eV, and the worst by 3.9 eV. Sorted afterwards, those with a face that is said to be made neutral by a partly filled plane, or with a warning of a field, did no better than predicting no change, and those with a gap of over 6 eV were about 1.2 eV off. The work and the dipole are unchecked. About a fifth of the library was added after this comparison: most of its magnets, ordered alloys and semimetals, every crystal of over 24 atoms, and those with Pr, Nd or a noble gas.", "properties": {"valence offset": {"bar": "missed, with a mean error in a change of 0.92 eV, against a bar of 0.35 and 1.76 for predicting no change", "least_change_taken_as_resolved": "0.95 eV"}, "conduction offset": {"bar": "missed, with a mean error in a change of 0.70 eV, against a bar of 0.35 and 1.42 for predicting no change", "least_change_taken_as_resolved": "0.95 eV"}}}, "known_limit": "Our DFT code often warns that a k-mesh, which is shifted off Γ, lacks the crystal's symmetry. For 107 bulk crystals with that warning, the HSE06 gaps were within 0.1 eV of VASP's. Its effect on the slabs is untested.", "warnings": ["Nothing tests how far the two crystals would react in time, or whether this interface could be grown. Other faces, endings or oxygen contents can give very different values."], "caution": "Some of these results are doubtful; see the notes after them.", "substrate": {"formula": "BiI3", "space_group": "R-3", "lattice_lengths_A": [7.559, 7.559, 20.903], "face": "(0001)", "cells_in_the_ending": 1, "outer_planes_before_relaxing": "I₃, Bi₂ at 1.8 Å", "on_the_relaxed_bare_face": "each element's outermost atom lies at a depth of 0.0 Å for I and 1.8 Å for Bi", "hse06_gap_eV": 1.8, "r2scan_rvv10_gap_without_spin_orbit_coupling_eV": 2.73, "spin_orbit_coupling_included": true, "bare_ionisation_energy_eV": 6.65, "bare_electron_affinity_eV": 4.85}, "film": {"formula": "BaO", "space_group": "Fm-3m", "lattice_lengths_A": [5.516, 5.516, 5.516], "face": "(100)", "cells_in_the_ending": 1, "outer_planes_before_relaxing": "BaO, BaO at 2.8 Å", "on_the_relaxed_bare_face": "each element's outermost atom lies at a depth of 0.0 Å for Ba and 0.1 Å for O", "note": "The lattice lengths are the unstrained crystal's, and the bare levels the strained film's.", "hse06_gap_eV": 3.23, "r2scan_rvv10_gap_without_spin_orbit_coupling_eV": 2.27, "spin_orbit_coupling_included": true, "bare_ionisation_energy_eV": 3.96, "bare_electron_affinity_eV": 0.74}, "fit": "10 cells of BaO(100) on 3 of BiI₃(0001), with [01-1] along [1-210], in 148.4 Å² and 212 atoms; the film is strained by +0.7% and −3.1% in the plane and +1.0% along its normal", "values": {"valence_offset_eV": 1.72, "conduction_offset_eV": 3.15, "work_of_separation_J_per_m2": 0.33, "shortest_distance_across_A": 3.16, "interface_dipole_eV": -0.96, "alignment": "staggered (type II), with the lower conduction edge in BiI₃ and the higher valence edge in BaO"}, "standard_errors": {}, "definitions": {"valence_offset_eV": "The film's valence edge less the substrate's.", "conduction_offset_eV": "The film's conduction edge less the substrate's.", "work_of_separation_J_per_m2": "The energy to part the interface into two relaxed slabs, with the film still strained.", "shortest_distance_across_A": "The shortest distance between an atom of the substrate and one of the film.", "interface_dipole_eV": "How far joining raises the film's levels against the substrate's, from where a common vacuum level puts them."}, "search": ["the learned potential PET-MAD, with D3's dispersion, relaxed 32 placings, and has a work of separation of 0.49 J/m² for this one", "BiI₃ ends, before relaxing and in one cell of its face, in I₃, Bi₂ at 1.8 Å", "BaO ends, before relaxing and in one cell of its face, in BaO, BaO at 2.8 Å"], "other_endings": [], "bonding": "shortest distance across 3.16 Å (O–I, the film's atom first); contacts within 1.17 times their covalent radii and 0.7 Å of both atoms' shortest: Ba–I 8.8 per nm² at 3.78–3.91 Å", "structure": {"cell_A": [[7.559, 0.0, 0.0], [-3.779, 19.638, 0.0], [0.0, 0.0, 50.4]], "symbols": "I I I Bi Bi I I I I I I Bi Bi I I I I I I Bi Bi I I I I I I Bi Bi I I I I I I Bi Bi I I I I I I Bi Bi I I I I I I Bi Bi I I I I I I Bi Bi I I I I I I Bi Bi I I I Ba O Ba O Ba O Ba O Ba O Ba O Ba O Ba O Ba O Ba O Ba O Ba O Ba O Ba O Ba O Ba O Ba O Ba O Ba O Ba O Ba O Ba O Ba O Ba O Ba O Ba O Ba O Ba O Ba O Ba O Ba O Ba O Ba O Ba O Ba O Ba O Ba O Ba O Ba O Ba O Ba O Ba O Ba O Ba O Ba O Ba O Ba O Ba O Ba O Ba O Ba O Ba O Ba O Ba O Ba O Ba O Ba O Ba O Ba O Ba O Ba O Ba O Ba O Ba O Ba O Ba O Ba O Ba O Ba O Ba O", "substrate_atoms": 72, "positions_from_the_learned_potential_A": [[1.26, 6.53, 6.53], [1.25, 2.19, 6.53], [5.05, 4.37, 6.53], [-3.78, 19.64, 8.32], [0.0, 4.37, 8.32], [2.52, 4.38, 10.12], [6.32, 2.17, 10.12], [6.28, 6.53, 10.13], [5.03, 4.34, 13.41], [5.02, 0.02, 13.41], [1.28, 2.19, 13.41], [0.0, 4.36, 15.2], [3.78, 2.18, 15.22], [6.31, 2.2, 17.01], [-1.24, 6.53, 17.01], [2.5, 4.36, 17.01], [1.27, 2.21, 20.21], [5.0, 4.4, 20.2], [5.06, 0.04, 20.25], [3.76, 2.24, 21.98], [0.03, 0.04, 21.98], [2.48, 0.16, 23.96], [2.7, 4.38, 24.05], [6.36, 2.32, 23.72], [5.04, 13.08, 6.53], [5.03, 8.74, 6.53], [1.27, 10.91, 6.53], [3.78, 6.55, 8.32], [3.78, 10.91, 8.32], [-1.26, 10.93, 10.12], [2.54, 8.72, 10.12], [2.5, 13.08, 10.13], [1.25, 10.89, 13.41], [1.24, 6.56, 13.41], [5.06, 8.73, 13.41], [3.78, 10.91, 15.2], [0.0, 8.73, 15.22], [2.53, 8.75, 17.01], [2.54, 13.07, 17.01], [-1.28, 10.9, 17.01], [5.03, 8.71, 20.25], [1.28, 10.95, 20.27], [1.28, 6.54, 20.22], [0.02, 8.72, 21.98], [3.75, 6.54, 21.99], [-1.19, 6.45, 23.72], [-1.24, 10.88, 23.81], [2.44, 8.61, 23.99], [1.26, 19.62, 6.53], [1.25, 15.28, 6.53], [-2.51, 17.46, 6.53], [0.0, 13.09, 8.32], [0.0, 17.46, 8.32], [2.52, 17.47, 10.12], [-1.24, 15.26, 10.12], [-1.28, 19.63, 10.13], [-2.53, 17.43, 13.41], [5.02, 13.11, 13.41], [1.28, 15.28, 13.41], [0.0, 17.46, 15.2], [3.78, 15.27, 15.22], [-1.25, 15.3, 17.01], [-1.24, 19.62, 17.01], [2.5, 17.45, 17.01], [1.27, 15.28, 20.26], [-2.51, 17.46, 20.26], [-2.49, 13.11, 20.26], [3.79, 15.27, 22.01], [0.01, 13.14, 22.02], [2.53, 13.11, 23.91], [2.57, 17.51, 23.84], [-1.25, 15.32, 23.88], [4.54, 14.29, 43.87], [2.65, 16.25, 43.72], [2.66, 16.26, 41.11], [4.54, 14.3, 41.18], [4.54, 14.3, 38.31], [2.65, 16.26, 38.31], [2.65, 16.26, 35.53], [4.54, 14.3, 35.53], [4.54, 14.3, 32.74], [2.65, 16.26, 32.74], [2.65, 16.25, 29.94], [4.53, 14.29, 29.96], [0.76, 14.31, 27.13], [2.66, 16.23, 27.37], [0.76, 14.29, 43.87], [-1.13, 16.25, 43.72], [-1.12, 16.26, 41.11], [0.76, 14.3, 41.18], [0.76, 14.3, 38.31], [-1.13, 16.26, 38.31], [-1.13, 16.26, 35.53], [0.76, 14.3, 35.53], [0.76, 14.3, 32.74], [-1.13, 16.26, 32.74], [-1.13, 16.26, 29.94], [0.76, 14.3, 29.95], [4.54, 14.28, 27.12], [-1.12, 16.28, 27.36], [-3.02, 18.22, 43.87], [6.43, 0.54, 43.72], [6.44, 0.55, 41.11], [-3.02, 18.23, 41.18], [-3.02, 18.22, 38.31], [6.43, 0.55, 38.31], [6.43, 0.55, 35.53], [-3.02, 18.22, 35.53], [-3.02, 18.22, 32.74], [6.43, 0.55, 32.74], [6.43, 0.55, 29.94], [-3.03, 18.22, 29.96], [0.75, 18.24, 27.14], [6.45, 0.53, 27.37], [0.76, 18.22, 43.87], [2.65, 0.54, 43.72], [2.66, 0.55, 41.11], [0.76, 18.23, 41.18], [0.76, 18.22, 38.31], [2.65, 0.55, 38.31], [2.65, 0.55, 35.53], [0.76, 18.22, 35.53], [0.76, 18.22, 32.74], [2.65, 0.55, 32.74], [2.65, 0.55, 29.94], [0.76, 18.22, 29.95], [-3.04, 18.2, 27.13], [2.68, 0.56, 27.39], [0.76, 2.51, 43.87], [6.43, 4.47, 43.72], [6.44, 4.48, 41.11], [0.76, 2.52, 41.18], [0.76, 2.51, 38.31], [6.43, 4.48, 38.31], [6.43, 4.48, 35.53], [0.76, 2.51, 35.53], [0.76, 2.51, 32.74], [6.43, 4.48, 32.74], [6.43, 4.47, 29.92], [0.75, 2.51, 29.95], [4.55, 2.51, 27.11], [6.44, 4.47, 27.34], [4.54, 2.51, 43.87], [2.65, 4.47, 43.72], [2.66, 4.48, 41.11], [4.54, 2.52, 41.18], [4.54, 2.51, 38.31], [2.65, 4.48, 38.31], [2.65, 4.48, 35.53], [4.54, 2.51, 35.53], [4.54, 2.51, 32.74], [2.65, 4.48, 32.74], [2.64, 4.48, 29.93], [4.54, 2.52, 29.95], [0.76, 2.48, 27.1], [2.64, 4.48, 27.37], [0.76, 6.44, 43.87], [-1.13, 8.4, 43.72], [-1.12, 8.41, 41.11], [0.76, 6.44, 41.18], [0.76, 6.44, 38.31], [-1.13, 8.41, 38.31], [-1.13, 8.41, 35.53], [0.76, 6.44, 35.53], [0.76, 6.44, 32.74], [-1.13, 8.41, 32.74], [-1.13, 8.4, 29.94], [0.75, 6.44, 29.96], [4.54, 6.44, 27.11], [-1.11, 8.4, 27.37], [4.54, 6.44, 43.87], [2.65, 8.4, 43.72], [2.66, 8.41, 41.11], [4.54, 6.44, 41.18], [4.54, 6.44, 38.31], [2.65, 8.41, 38.31], [2.65, 8.41, 35.53], [4.54, 6.44, 35.53], [4.54, 6.44, 32.74], [2.65, 8.41, 32.74], [2.64, 8.39, 29.93], [4.54, 6.44, 29.94], [0.75, 6.45, 27.09], [2.68, 8.4, 27.38], [0.76, 10.37, 43.87], [-1.13, 12.33, 43.72], [-1.12, 12.34, 41.11], [0.76, 10.37, 41.18], [0.76, 10.37, 38.31], [-1.13, 12.33, 38.31], [-1.13, 12.33, 35.53], [0.76, 10.37, 35.53], [0.76, 10.37, 32.74], [-1.13, 12.33, 32.74], [-1.13, 12.33, 29.94], [0.75, 10.38, 29.96], [4.53, 10.35, 27.14], [-1.11, 12.35, 27.37], [4.54, 10.37, 43.87], [2.65, 12.33, 43.72], [2.66, 12.34, 41.11], [4.54, 10.37, 41.18], [4.54, 10.37, 38.31], [2.65, 12.33, 38.31], [2.65, 12.33, 35.53], [4.54, 10.37, 35.53], [4.54, 10.37, 32.74], [2.65, 12.33, 32.74], [2.65, 12.33, 29.94], [4.54, 10.37, 29.95], [0.74, 10.38, 27.12], [2.66, 12.31, 27.36]], "relaxed_positions_A": [[1.26, 6.53, 6.53], [1.25, 2.19, 6.53], [5.05, 4.37, 6.53], [-3.78, 19.64, 8.32], [0.0, 4.37, 8.32], [2.52, 4.38, 10.12], [6.32, 2.17, 10.12], [6.28, 6.53, 10.13], [5.03, 4.34, 13.41], [5.02, 0.02, 13.41], [1.28, 2.19, 13.41], [0.0, 4.36, 15.2], [3.78, 2.18, 15.22], [6.31, 2.2, 17.01], [-1.24, 6.53, 17.01], [2.5, 4.36, 17.01], [1.26, 2.24, 20.27], [5.01, 4.4, 20.24], [5.04, 0.01, 20.31], [3.74, 2.26, 22.06], [0.03, 0.02, 22.06], [2.44, 0.25, 24.07], [2.77, 4.37, 24.17], [6.33, 2.27, 23.78], [5.04, 13.08, 6.53], [5.03, 8.74, 6.53], [1.27, 10.91, 6.53], [3.78, 6.55, 8.32], [3.78, 10.91, 8.32], [-1.26, 10.93, 10.12], [2.54, 8.72, 10.12], [2.5, 13.08, 10.13], [1.25, 10.89, 13.41], [1.24, 6.56, 13.41], [5.06, 8.73, 13.41], [3.78, 10.91, 15.2], [0.0, 8.73, 15.22], [2.53, 8.75, 17.01], [2.54, 13.07, 17.01], [-1.28, 10.9, 17.01], [5.02, 8.74, 20.33], [1.31, 10.95, 20.34], [1.28, 6.51, 20.28], [0.06, 8.72, 22.08], [3.75, 6.52, 22.08], [-1.2, 6.47, 23.79], [-1.15, 10.9, 23.93], [2.42, 8.5, 24.15], [1.26, 19.62, 6.53], [1.25, 15.28, 6.53], [-2.51, 17.46, 6.53], [0.0, 13.09, 8.32], [0.0, 17.46, 8.32], [2.52, 17.47, 10.12], [-1.24, 15.26, 10.12], [-1.28, 19.63, 10.13], [-2.53, 17.43, 13.41], [5.02, 13.11, 13.41], [1.28, 15.28, 13.41], [0.0, 17.46, 15.2], [3.78, 15.27, 15.22], [-1.25, 15.3, 17.01], [-1.24, 19.62, 17.01], [2.5, 17.45, 17.01], [1.3, 15.29, 20.34], [-2.48, 17.46, 20.32], [-2.46, 13.09, 20.35], [3.83, 15.25, 22.12], [0.06, 13.15, 22.13], [2.56, 13.12, 24.05], [2.65, 17.49, 23.95], [-1.22, 15.32, 23.99], [4.53, 14.29, 43.87], [2.63, 16.25, 43.72], [2.64, 16.26, 41.11], [4.52, 14.3, 41.17], [4.53, 14.29, 38.31], [2.64, 16.26, 38.31], [2.64, 16.26, 35.52], [4.53, 14.29, 35.52], [4.53, 14.29, 32.74], [2.64, 16.26, 32.74], [2.64, 16.26, 29.95], [4.53, 14.29, 29.87], [0.74, 14.3, 27.17], [2.63, 16.24, 27.36], [0.75, 14.29, 43.87], [-1.14, 16.25, 43.72], [-1.14, 16.26, 41.11], [0.74, 14.3, 41.17], [0.75, 14.29, 38.31], [-1.14, 16.26, 38.31], [-1.14, 16.26, 35.52], [0.75, 14.29, 35.52], [0.75, 14.29, 32.74], [-1.14, 16.26, 32.74], [-1.14, 16.26, 29.94], [0.75, 14.29, 29.87], [4.52, 14.29, 27.17], [-1.15, 16.27, 27.34], [-3.03, 18.22, 43.87], [6.41, 0.54, 43.72], [6.42, 0.55, 41.11], [-3.04, 18.22, 41.17], [-3.03, 18.22, 38.31], [6.42, 0.55, 38.31], [6.42, 0.55, 35.52], [-3.03, 18.22, 35.52], [-3.03, 18.22, 32.74], [6.42, 0.55, 32.74], [6.42, 0.55, 29.95], [-3.03, 18.22, 29.87], [0.75, 18.23, 27.17], [6.42, 0.54, 27.37], [0.75, 18.22, 43.87], [2.63, 0.54, 43.72], [2.64, 0.55, 41.11], [0.74, 18.22, 41.17], [0.75, 18.22, 38.31], [2.64, 0.55, 38.31], [2.64, 0.55, 35.52], [0.75, 18.22, 35.52], [0.75, 18.22, 32.74], [2.64, 0.55, 32.74], [2.64, 0.55, 29.94], [0.75, 18.22, 29.86], [-3.04, 18.21, 27.17], [2.66, 0.54, 27.37], [0.75, 2.51, 43.87], [6.41, 4.47, 43.72], [6.42, 4.48, 41.11], [0.74, 2.51, 41.17], [0.75, 2.51, 38.31], [6.42, 4.47, 38.31], [6.42, 4.47, 35.52], [0.75, 2.51, 35.52], [0.75, 2.51, 32.74], [6.42, 4.47, 32.74], [6.42, 4.47, 29.93], [0.75, 2.51, 29.84], [4.55, 2.5, 27.16], [6.42, 4.47, 27.34], [4.53, 2.51, 43.87], [2.63, 4.47, 43.72], [2.64, 4.48, 41.11], [4.52, 2.51, 41.17], [4.53, 2.51, 38.31], [2.64, 4.47, 38.31], [2.64, 4.47, 35.52], [4.53, 2.51, 35.52], [4.53, 2.51, 32.74], [2.64, 4.47, 32.74], [2.64, 4.47, 29.93], [4.53, 2.52, 29.85], [0.74, 2.49, 27.14], [2.61, 4.48, 27.32], [0.75, 6.44, 43.87], [-1.14, 8.39, 43.72], [-1.14, 8.4, 41.11], [0.74, 6.44, 41.17], [0.75, 6.44, 38.31], [-1.14, 8.4, 38.31], [-1.14, 8.4, 35.52], [0.75, 6.44, 35.52], [0.75, 6.44, 32.74], [-1.14, 8.4, 32.74], [-1.14, 8.4, 29.95], [0.75, 6.44, 29.85], [4.55, 6.45, 27.15], [-1.15, 8.41, 27.37], [4.53, 6.44, 43.87], [2.63, 8.39, 43.72], [2.64, 8.4, 41.11], [4.52, 6.44, 41.17], [4.53, 6.44, 38.31], [2.64, 8.4, 38.31], [2.64, 8.4, 35.52], [4.53, 6.44, 35.52], [4.53, 6.44, 32.74], [2.64, 8.4, 32.74], [2.64, 8.4, 29.94], [4.53, 6.43, 29.85], [0.73, 6.45, 27.14], [2.65, 8.42, 27.35], [0.75, 10.36, 43.87], [-1.14, 12.32, 43.72], [-1.14, 12.33, 41.11], [0.74, 10.37, 41.17], [0.75, 10.37, 38.31], [-1.14, 12.33, 38.31], [-1.14, 12.33, 35.52], [0.75, 10.37, 35.52], [0.75, 10.37, 32.74], [-1.14, 12.33, 32.74], [-1.14, 12.33, 29.95], [0.75, 10.37, 29.86], [4.53, 10.37, 27.17], [-1.15, 12.34, 27.36], [4.53, 10.36, 43.87], [2.63, 12.32, 43.72], [2.64, 12.33, 41.11], [4.52, 10.37, 41.17], [4.53, 10.37, 38.31], [2.64, 12.33, 38.31], [2.64, 12.33, 35.52], [4.53, 10.37, 35.52], [4.53, 10.37, 32.74], [2.64, 12.33, 32.74], [2.64, 12.33, 29.94], [4.52, 10.37, 29.86], [0.73, 10.38, 27.17], [2.63, 12.32, 27.34]], "largest_force_eV_per_A": 0.035}, "notes_on_the_results": {"warnings": ["The comparison with measurements had no search of the whole zone, and took every spin–orbit shift from r²SCAN, so it doesn't test how the edges of BiI₃ are found here."]}, "run_times": ["structure search with the learned potential PET-MAD and D3 (212 atoms): 293 s on 16 vCPUs (AMD EPYC).", "r²SCAN+rVV10 potentials and edges of a bulk crystal in our DFT code, 2 runs (2 to 8 atoms): 4 to 7 s each on 16 vCPUs (AMD EPYC).", "HSE06 band edges of a bulk crystal in our DFT code, 2 runs (2 to 8 atoms): 5 to 22 s each on 16 vCPUs (AMD EPYC).", "r²SCAN+rVV10 relaxation of a slab in our DFT code, 3 runs (72 to 212 atoms): 60 to 2,460 s each on 16 vCPUs (Intel Xeon).", "r²SCAN+rVV10 single point of a slab in our DFT code (212 atoms): 748 s on 60 vCPUs (Intel Xeon).", "r²SCAN+rVV10 single point of a slab in our DFT code, 2 runs (72 to 140 atoms): 136 to 267 s each on 16 vCPUs (Intel Xeon).", "HSE06 band edges of BiI₃, at listed points and over the zone, in our DFT code (8 atoms): 42 s on 16 vCPUs (AMD EPYC).", "HSE06 band edges of BiI₃ over the zone, without and with spin–orbit coupling, each started from r²SCAN, in our DFT code (8 atoms): 558 s on 16 vCPUs (Intel Xeon).", "HSE06 band edges of BaO, at listed points and over the zone, in our DFT code (2 atoms): 8 s on 16 vCPUs (AMD EPYC)."]}